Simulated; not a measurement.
{"series": "Ordered monolayers: R–COOH → RCOO* + ½ H₂; bare NiAl(110); 2.47 molecules per nm²", "what_changes": "the tail", "about": "These values are gathered from the members' own records, and the series may have further members that aren't given here. A pair of members is compared in the methods that have both. The methods disagree on it if two put it in opposite orders, each by more than any stated margin, and it's otherwise too close to tell if one is within that margin. Signs are counted likewise. A percentage is null where the mean size is within the margin. Agreement between methods doesn't show that they're right.", "quantities": [{"quantity": "the energy of the equation, per molecule, in eV", "methods_and_checks": ["Plane-wave PAW DFT in VASP 6.6.1, at 0 K with no vibrations. rev-vdW-DF2 relaxed the structures, and r²SCAN+rVV10, optB88-vdW and BEEF-vdW are single points on those. These calculations missed our marks against measured monolayers, as their changes of work function are off by 69 to 87%, mostly too negative, and their energies are unchecked. A second, harder search of 55 random layers found a packing over 0.1 eV lower for 3 of them, by up to 0.3 eV (16%). It moved their changes of work function, which depend strongly on the packing, by about 0.14 eV (12%) on average, and by up to 1.6 eV."], "members": [{"member": "R = 1H,1H,2H,2H-perfluorohexyl", "rev-vdW-DF2": -1.86, "r²SCAN+rVV10": -1.95, "optB88-vdW": -2.22, "BEEF-vdW": -1.79}, {"member": "R = 1H,1H,2H,2H-perfluorodecyl", "rev-vdW-DF2": -2.13, "r²SCAN+rVV10": -2.27, "optB88-vdW": -2.67, "BEEF-vdW": -2.18}], "agreement": {"margin": 0.1, "all methods": {"on_each_member's_sign": {"agree": 2, "disagree": 0}, "on_each_pair's_order": {"agree": 1, "disagree": 0}}, "r²SCAN+rVV10 against rev-vdW-DF2": {"on_each_member's_sign": {"agree": 2, "disagree": 0}, "on_each_pair's_order": {"agree": 1, "disagree": 0}, "mean_difference": -0.115, "mean_absolute_difference_as_percent_of_the_mean_size": 5.8, "mean_absolute_difference_in_changes_between_members_as_percent_of_their_mean_size": 18.5}, "optB88-vdW against rev-vdW-DF2": {"on_each_member's_sign": {"agree": 2, "disagree": 0}, "on_each_pair's_order": {"agree": 1, "disagree": 0}, "mean_difference": -0.45, "mean_absolute_difference_as_percent_of_the_mean_size": 22.6, "mean_absolute_difference_in_changes_between_members_as_percent_of_their_mean_size": 66.7}, "BEEF-vdW against rev-vdW-DF2": {"on_each_member's_sign": {"agree": 2, "disagree": 0}, "on_each_pair's_order": {"agree": 1, "disagree": 0}, "mean_difference": 0.01, "mean_absolute_difference_as_percent_of_the_mean_size": 3.0, "mean_absolute_difference_in_changes_between_members_as_percent_of_their_mean_size": 44.4}}}, {"quantity": "the change of work function, in eV", "methods_and_checks": ["Plane-wave PAW DFT in VASP 6.6.1, at 0 K with no vibrations. rev-vdW-DF2 relaxed the structures, and r²SCAN+rVV10, optB88-vdW and BEEF-vdW are single points on those. These calculations missed our marks against measured monolayers, as their changes of work function are off by 69 to 87%, mostly too negative, and their energies are unchecked. A second, harder search of 55 random layers found a packing over 0.1 eV lower for 3 of them, by up to 0.3 eV (16%). It moved their changes of work function, which depend strongly on the packing, by about 0.14 eV (12%) on average, and by up to 1.6 eV."], "members": [{"member": "R = 1H,1H,2H,2H-perfluorohexyl", "rev-vdW-DF2": -0.93, "r²SCAN+rVV10": -1.05, "optB88-vdW": -0.93, "BEEF-vdW": -0.86}, {"member": "R = 1H,1H,2H,2H-perfluorodecyl", "rev-vdW-DF2": -0.26, "r²SCAN+rVV10": -0.36, "optB88-vdW": -0.25, "BEEF-vdW": -0.18}], "agreement": {"margin": 0.3, "all methods": {"on_each_member's_sign": {"agree": 1, "disagree": 0, "too_close_to_tell": 1}, "on_each_pair's_order": {"agree": 1, "disagree": 0}}, "r²SCAN+rVV10 against rev-vdW-DF2": {"on_each_member's_sign": {"agree": 1, "disagree": 0, "too_close_to_tell": 1}, "on_each_pair's_order": {"agree": 1, "disagree": 0}, "mean_difference": -0.11, "mean_absolute_difference_as_percent_of_the_mean_size": 18.5, "mean_absolute_difference_in_changes_between_members_as_percent_of_their_mean_size": 3.0}, "optB88-vdW against rev-vdW-DF2": {"on_each_member's_sign": {"agree": 1, "disagree": 0, "too_close_to_tell": 1}, "on_each_pair's_order": {"agree": 1, "disagree": 0}, "mean_difference": 0.005, "mean_absolute_difference_as_percent_of_the_mean_size": 0.8, "mean_absolute_difference_in_changes_between_members_as_percent_of_their_mean_size": 1.5}, "BEEF-vdW against rev-vdW-DF2": {"on_each_member's_sign": {"agree": 1, "disagree": 0, "too_close_to_tell": 1}, "on_each_pair's_order": {"agree": 1, "disagree": 0}, "mean_difference": 0.075, "mean_absolute_difference_as_percent_of_the_mean_size": 12.6, "mean_absolute_difference_in_changes_between_members_as_percent_of_their_mean_size": 1.5}}}]}